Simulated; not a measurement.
{"material": "P6₃/mmc Nb₄AlC₃(0001) on Cmce BaSiN₂(010)", "family": "metals on semiconductors and insulators", "design": {"substrate": "BaSiN2", "film": "Nb4AlC3", "fit": 1}, "method": "One abrupt interface between two stoichiometric slabs in vacuum, at 0 K, with the film strained to the substrate. Indices are on the axes of each space group's standard setting. Each crystal was relaxed beforehand in r²SCAN+rVV10 in VASP. The learned potential PET-MAD ranked its faces and endings, and with D3 chose the arrangement, and but for magnetic metals and some other magnets set the film's thinning and inner displacements and each slab's far face, which DFT holds as they are. r²SCAN+rVV10 in our DFT code (PAW, 480 eV, dipole correction) relaxed up to 6 Å on each side of the interface, and the same atoms of each slab alone, for up to three pairs of endings. The values are those of the pair with the highest work of separation less the cost of its two cuts, which is the potential's less what the bare slabs gain in DFT. Band edges are those of the unstrained bulk crystals in HSE06, plus any spin–orbit shift from r²SCAN in VASP, lined up by the atoms' potentials in each slab's middle, and followed to the interface along any field there.", "check_against_measurements": {"summary": "The barriers were compared with published measurements on 249 pairs, whatever face was measured and with a pair's two barriers related by its measured gap, and were 0.45 eV off for electrons and 0.53 for holes (root mean square), with the largest misses on wide gaps. Their differences between two substrates under one metal beat predicting none, though for electrons only narrowly without the gaps of over 5 eV, but those between two metals on one substrate didn't: they were 0.44 eV off against 0.38, though 70% of those measured at 0.2 eV or more had the right sign. The works were compared with those of 62 pairs, mostly from liquid drops on ceramics or glass and then raised by 28% (the median by which the solid metals' calculated surface energies exceed their liquids' measured surface tensions), and were 0.76 J/m² too high on average, most of all on nitrides, SiC and diamond, and their differences were worse than predicting none (1.04 against 0.54 J/m²). The dipole is unchecked. Where two metals' barriers were calculated to differ by 0.65 eV or more, the measured difference was typically a third of that, so a ranking of metals is the calculation's, and may not hold in real contacts. The 25 electron barriers that were calculated at 0.6 eV or less, with 1.5 eV or more for holes, were 0.5 eV too low on average. About a fifth of the library was added after this comparison: most of its magnets, ordered alloys and semimetals, every crystal of over 24 atoms, and those with Pr, Nd or a noble gas. Eleven electron barriers with those metals, seven of them Cr's, were then 0.77 eV off, or 0.43 without Cr on BN, which was 2.2 eV too low. Three more were stopped unfinished.", "properties": {"electron barrier": {"bar": "missed, with an error in a change of substrate of 0.63 eV, against a bar of 0.40 and 1.31 for predicting no change", "least_change_taken_as_resolved": "0.65 eV"}, "hole barrier": {"bar": "missed, with an error in a change of substrate of 0.80 eV, against a bar of 0.40 and 1.71 for predicting no change", "least_change_taken_as_resolved": "0.8 eV"}}, "failed": {"a barrier's change between two metals on one substrate": "an error of 0.44 eV, against a bar of 0.40 and 0.38 for predicting no change", "work of separation": "an error in a change of 1.04 J/m², against a bar of 0.45 and 0.54 for predicting no change"}}, "known_limit": "Against measurements of liquid metals on crystals with a gap, this method's works of separation did worse than predicting no change. They are those of ideal, clean faces, and can be many times the measured ones, above all on diamond, SiC and nitrides. Our DFT code often warns that a k-mesh, which is shifted off Γ, lacks the crystal's symmetry. For 107 bulk crystals with that warning, the HSE06 gaps were within 0.1 eV of VASP's. Its effect on the slabs is untested.", "warnings": ["Nothing tests how far the two crystals would react in time, or whether this interface could be grown. Other faces, endings or oxygen contents can give very different values."], "caution": "Some of these results are doubtful; see the notes after them.", "substrate": {"formula": "BaSiN2", "space_group": "Cmce", "lattice_lengths_A": [5.599, 11.371, 7.574], "face": "(010)", "cells_in_the_ending": 1, "outer_planes_before_relaxing": "Ba₂, N₄ at 0.7 Å, Si₂ at 1.3 Å, Si₂ at 2.4 Å", "on_the_relaxed_bare_face": "each element's outermost atom lies at a depth of 0.0 Å for Ba, 0.6 Å for N and 1.2 Å for Si", "hse06_gap_eV": 4.14, "r2scan_rvv10_gap_without_spin_orbit_coupling_eV": 3.4, "spin_orbit_coupling_included": true, "bare_ionisation_energy_eV": 2.33, "bare_electron_affinity_eV": -1.8}, "film": {"formula": "Nb4AlC3", "space_group": "P6_3/mmc", "lattice_lengths_A": [3.135, 3.135, 24.262], "face": "(0001)", "cells_in_the_ending": 1, "outer_planes_before_relaxing": "Nb, C at 1.2 Å, Nb at 2.5 Å", "on_the_relaxed_bare_face": "each element's outermost atom lies at a depth of 0.0 Å for Nb, 1.1 Å for C and 9.8 Å for Al", "note": "The lattice lengths are the unstrained crystal's, and the bare levels the strained film's.", "bare_work_function_eV": 4.6}, "fit": "10 cells of Nb₄AlC₃(0001) on 2 of BaSiN₂(010), with [1-100] along [100], in 84.8 Å² and 208 atoms; the film is strained by +3.1% and −3.4% in the plane and +0.4% along its normal", "values": {"electron_barrier_eV": 3.69, "hole_barrier_eV": 0.45, "work_of_separation_J_per_m2": 0.65, "shortest_distance_across_A": 3.52, "interface_dipole_eV": 2.72}, "standard_errors": {"electron_barrier_eV": 0.2, "hole_barrier_eV": 0.2, "interface_dipole_eV": 0.2}, "definitions": {"electron_barrier_eV": "The substrate's conduction edge less the Fermi level.", "hole_barrier_eV": "The Fermi level less the substrate's valence edge.", "work_of_separation_J_per_m2": "The energy to part the interface into two relaxed slabs, with the film still strained.", "shortest_distance_across_A": "The shortest distance between an atom of the substrate and one of the film.", "interface_dipole_eV": "How far joining raises the film's levels against the substrate's, from where a common vacuum level puts them.", "standard_errors": "Rough allowances for tied endings, a field in a slab, charge in r²SCAN's bands or a semimetal's gap on the k-mesh. They aren't statistical, and leave out the method's own error."}, "search": ["the learned potential PET-MAD, with D3's dispersion, relaxed 32 placings of 2 pairs of endings, and has a work of separation of 0.64 J/m² for this one", "BaSiN₂ ends, before relaxing and in one cell of its face, in Ba₂, N₄ at 0.7 Å, Si₂ at 1.3 Å, Si₂ at 2.4 Å", "Nb₄AlC₃ ends, before relaxing and in one cell of its face, in Nb, C at 1.2 Å, Nb at 2.5 Å"], "other_endings": ["in the same DFT with Nb₄AlC₃ ending in Al, Nb at 2.3 Å, which ranks 0.16 J/m² behind: electron barrier 3.69 eV, hole barrier 0.44 eV, dipole +2.51 eV and work of separation 0.56 J/m², with a bare work function of 4.40 eV for Nb₄AlC₃ and Al–Ba nearest across (its joined cell's furthest atom, of Al, moved 0.16 Å; less sure, for charge in r²SCAN's own bands and states deep in a bare slab's gap)"], "bonding": "shortest distance across 3.52 Å (Nb–Ba, the film's atom first); contacts within 1.17 times their covalent radii and 0.7 Å of both atoms' shortest: Nb–Ba 7.1 per nm² at 3.52–3.87 Å", "structure": {"cell_A": [[5.599, 0.0, 0.0], [0.0, 15.148, 0.0], [0.0, 0.0, 48.0]], "symbols": "Ba Ba N N N N Si Si Si Si N N N N Ba Ba Ba Ba N N N N Si Si Si Si N N N N Ba Ba Ba Ba N N N N Si Si Si Si N N N N Ba Ba Ba Ba N N N N Si Si Si Si N N N N Ba Ba Ba Ba N N N N Si Si Si Si N N N N Ba Ba Ba Ba N N N N Si Si Si Si N N N N Ba Ba Ba Ba N N N N Si Si Si Si N N N N Ba Ba Ba Ba N N N N Si Si Si Si N N N N Ba Ba Al Nb C Nb C Nb C Nb Al Nb C Nb C Nb C Nb Al Nb C Nb C Nb C Nb Al Nb C Nb C Nb C Nb Al Nb C Nb C Nb C Nb Al Nb C Nb C Nb C Nb Al Nb C Nb C Nb C Nb Al Nb C Nb C Nb C Nb Al Nb C Nb C Nb C Nb Al Nb C Nb C Nb C Nb", "substrate_atoms": 128, "positions_from_the_learned_potential_A": [[2.8, 0.37, 6.94], [0.0, 3.43, 6.93], [2.8, 3.13, 7.65], [5.6, 0.67, 7.65], [1.4, 5.69, 7.74], [4.2, 5.69, 7.73], [2.8, 4.82, 8.22], [0.0, 6.56, 8.21], [2.8, 2.72, 9.38], [0.0, 1.09, 9.38], [4.2, 1.9, 9.94], [1.4, 1.9, 9.94], [2.8, 4.39, 9.95], [0.0, 6.99, 9.95], [2.8, 7.06, 10.67], [0.0, 4.32, 10.67], [0.0, 0.49, 12.62], [2.8, 3.3, 12.62], [0.0, 3.18, 13.33], [2.8, 0.61, 13.33], [4.2, 5.68, 13.38], [1.4, 5.68, 13.38], [0.0, 4.85, 13.93], [2.8, 6.51, 13.93], [5.6, 2.72, 15.05], [2.8, 1.06, 15.05], [1.4, 1.89, 15.59], [4.2, 1.89, 15.59], [0.0, 4.4, 15.64], [2.8, 6.96, 15.64], [5.6, 7.08, 16.36], [2.8, 4.28, 16.36], [2.8, 0.49, 18.3], [0.0, 3.3, 18.3], [2.8, 3.18, 19.02], [0.0, 0.61, 19.02], [1.4, 5.68, 19.07], [4.2, 5.68, 19.07], [2.8, 4.85, 19.61], [0.0, 6.51, 19.61], [2.8, 2.72, 20.73], [5.6, 1.06, 20.73], [4.2, 1.89, 21.28], [1.4, 1.89, 21.28], [2.8, 4.4, 21.33], [0.0, 6.96, 21.33], [2.8, 7.08, 22.04], [5.6, 4.28, 22.04], [5.6, 0.52, 24.05], [2.8, 3.26, 24.04], [5.6, 3.19, 24.7], [2.8, 0.59, 24.7], [4.2, 5.67, 24.68], [1.4, 5.68, 24.67], [5.6, 4.87, 25.27], [2.8, 6.48, 25.27], [5.6, 2.77, 26.44], [2.8, 1.02, 26.44], [1.4, 1.89, 26.89], [4.2, 1.89, 26.88], [5.6, 4.45, 26.98], [2.8, 6.91, 26.97], [0.0, 7.19, 27.77], [2.8, 4.14, 27.88], [2.8, 7.94, 6.94], [0.0, 11.01, 6.93], [2.8, 10.71, 7.65], [5.6, 8.24, 7.65], [1.4, 13.26, 7.74], [4.2, 13.26, 7.73], [2.8, 12.39, 8.22], [0.0, 14.13, 8.21], [2.8, 10.29, 9.38], [0.0, 8.66, 9.38], [4.2, 9.47, 9.94], [1.4, 9.48, 9.94], [2.8, 11.97, 9.95], [0.0, 14.56, 9.95], [2.8, 14.63, 10.67], [0.0, 11.89, 10.67], [0.0, 8.07, 12.62], [2.8, 10.87, 12.62], [0.0, 10.75, 13.33], [2.8, 8.19, 13.33], [4.2, 13.25, 13.38], [1.4, 13.25, 13.38], [0.0, 12.42, 13.93], [2.8, 14.09, 13.93], [5.6, 10.3, 15.05], [2.8, 8.64, 15.05], [1.4, 9.47, 15.59], [4.2, 9.47, 15.59], [0.0, 11.97, 15.64], [2.8, 14.54, 15.64], [5.6, 14.66, 16.36], [2.8, 11.85, 16.36], [2.8, 8.07, 18.3], [0.0, 10.87, 18.3], [2.8, 10.75, 19.02], [0.0, 8.19, 19.02], [1.4, 13.25, 19.07], [4.2, 13.25, 19.07], [2.8, 12.42, 19.61], [0.0, 14.09, 19.61], [2.8, 10.3, 20.73], [5.6, 8.64, 20.73], [4.2, 9.47, 21.28], [1.4, 9.47, 21.28], [2.8, 11.97, 21.33], [0.0, 14.54, 21.33], [2.8, 14.66, 22.04], [5.6, 11.85, 22.04], [5.6, 8.1, 24.03], [2.8, 10.83, 24.03], [5.6, 10.77, 24.69], [2.8, 8.16, 24.69], [4.19, 13.25, 24.68], [1.4, 13.25, 24.67], [5.6, 12.45, 25.27], [2.8, 14.06, 25.27], [5.6, 10.34, 26.43], [2.8, 8.59, 26.42], [1.4, 9.46, 26.87], [4.2, 9.46, 26.87], [0.0, 12.02, 26.98], [2.8, 14.48, 26.98], [5.6, 14.79, 27.88], [2.8, 11.74, 27.76], [1.07, 1.15, 41.07], [0.1, 14.78, 38.85], [1.95, 14.78, 37.67], [1.0, 1.15, 36.37], [0.04, 14.78, 35.03], [1.87, 14.78, 33.72], [0.95, 1.16, 32.35], [5.58, 14.78, 31.25], [1.07, 4.18, 41.07], [0.1, 2.66, 38.85], [1.95, 2.66, 37.67], [1.0, 4.18, 36.37], [0.04, 2.66, 35.02], [1.88, 2.66, 33.72], [0.92, 4.17, 32.36], [5.59, 2.65, 31.21], [3.87, 2.66, 41.07], [2.9, 1.15, 38.85], [4.75, 1.15, 37.67], [3.8, 2.66, 36.37], [2.84, 1.14, 35.02], [4.68, 1.14, 33.72], [3.75, 2.65, 32.35], [2.79, 1.15, 31.21], [1.07, 7.21, 41.07], [0.1, 5.69, 38.85], [1.95, 5.69, 37.67], [1.0, 7.21, 36.37], [0.04, 5.69, 35.02], [1.87, 5.69, 33.71], [0.93, 7.2, 32.34], [5.59, 5.68, 31.21], [3.87, 5.69, 41.07], [2.9, 4.18, 38.85], [4.75, 4.18, 37.67], [3.8, 5.69, 36.37], [2.84, 4.18, 35.03], [4.67, 4.18, 33.72], [3.75, 5.7, 32.35], [2.78, 4.17, 31.25], [1.07, 10.24, 41.07], [0.1, 8.72, 38.85], [1.95, 8.72, 37.67], [1.0, 10.24, 36.37], [0.04, 8.72, 35.02], [1.88, 8.72, 33.71], [0.94, 10.24, 32.34], [5.59, 8.71, 31.23], [3.87, 8.72, 41.07], [2.9, 7.21, 38.85], [4.75, 7.21, 37.67], [3.8, 8.72, 36.37], [2.84, 7.2, 35.02], [4.67, 7.21, 33.73], [3.74, 8.71, 32.34], [2.79, 7.2, 31.21], [1.07, 13.26, 41.07], [0.1, 11.75, 38.85], [1.95, 11.75, 37.67], [1.0, 13.27, 36.37], [0.04, 11.75, 35.02], [1.87, 11.75, 33.73], [0.95, 13.24, 32.35], [5.59, 11.76, 31.21], [3.87, 11.75, 41.07], [2.9, 10.24, 38.85], [4.75, 10.24, 37.67], [3.8, 11.75, 36.37], [2.84, 10.23, 35.02], [4.68, 10.23, 33.71], [3.73, 11.75, 32.34], [2.78, 10.24, 31.23], [3.87, 14.78, 41.07], [2.9, 13.27, 38.85], [4.75, 13.26, 37.67], [3.8, 14.78, 36.37], [2.84, 13.26, 35.02], [4.67, 13.27, 33.72], [3.72, 14.78, 32.36], [2.79, 13.27, 31.21]], "relaxed_positions_A": [[2.8, 0.37, 6.94], [0.0, 3.43, 6.93], [2.8, 3.13, 7.65], [5.6, 0.67, 7.65], [1.4, 5.69, 7.74], [4.2, 5.69, 7.73], [2.8, 4.82, 8.22], [0.0, 6.56, 8.21], [2.8, 2.72, 9.38], [0.0, 1.09, 9.38], [4.2, 1.9, 9.94], [1.4, 1.9, 9.94], [2.8, 4.39, 9.95], [0.0, 6.99, 9.95], [2.8, 7.06, 10.67], [0.0, 4.32, 10.67], [0.0, 0.49, 12.62], [2.8, 3.3, 12.62], [0.0, 3.18, 13.33], [2.8, 0.61, 13.33], [4.2, 5.68, 13.38], [1.4, 5.68, 13.38], [0.0, 4.85, 13.93], [2.8, 6.51, 13.93], [5.6, 2.72, 15.05], [2.8, 1.06, 15.05], [1.4, 1.89, 15.59], [4.2, 1.89, 15.59], [0.0, 4.4, 15.64], [2.8, 6.96, 15.64], [5.6, 7.08, 16.36], [2.8, 4.28, 16.36], [2.8, 0.49, 18.3], [0.0, 3.3, 18.3], [2.8, 3.18, 19.02], [0.0, 0.61, 19.02], [1.4, 5.68, 19.07], [4.2, 5.68, 19.07], [2.8, 4.85, 19.61], [0.0, 6.51, 19.61], [2.8, 2.72, 20.73], [5.6, 1.06, 20.73], [4.2, 1.89, 21.28], [1.4, 1.89, 21.28], [2.8, 4.4, 21.33], [0.0, 6.96, 21.33], [2.8, 7.08, 22.04], [5.6, 4.28, 22.04], [5.6, 0.53, 24.0], [2.8, 3.26, 24.0], [5.59, 3.21, 24.67], [2.79, 0.58, 24.67], [4.2, 5.68, 24.68], [1.4, 5.68, 24.68], [5.59, 4.88, 25.26], [2.8, 6.47, 25.27], [5.59, 2.77, 26.41], [2.79, 1.01, 26.41], [1.39, 1.89, 26.82], [4.19, 1.9, 26.82], [5.59, 4.44, 26.97], [2.79, 6.91, 26.97], [-0.01, 7.18, 27.75], [2.79, 4.16, 27.79], [2.8, 7.94, 6.94], [0.0, 11.01, 6.93], [2.8, 10.71, 7.65], [5.6, 8.24, 7.65], [1.4, 13.26, 7.74], [4.2, 13.26, 7.73], [2.8, 12.39, 8.22], [0.0, 14.13, 8.21], [2.8, 10.29, 9.38], [0.0, 8.66, 9.38], [4.2, 9.47, 9.94], [1.4, 9.48, 9.94], [2.8, 11.97, 9.95], [0.0, 14.56, 9.95], [2.8, 14.63, 10.67], [0.0, 11.89, 10.67], [0.0, 8.07, 12.62], [2.8, 10.87, 12.62], [0.0, 10.75, 13.33], [2.8, 8.19, 13.33], [4.2, 13.25, 13.38], [1.4, 13.25, 13.38], [0.0, 12.42, 13.93], [2.8, 14.09, 13.93], [5.6, 10.3, 15.05], [2.8, 8.64, 15.05], [1.4, 9.47, 15.59], [4.2, 9.47, 15.59], [0.0, 11.97, 15.64], [2.8, 14.54, 15.64], [5.6, 14.66, 16.36], [2.8, 11.85, 16.36], [2.8, 8.07, 18.3], [0.0, 10.87, 18.3], [2.8, 10.75, 19.02], [0.0, 8.19, 19.02], [1.4, 13.25, 19.07], [4.2, 13.25, 19.07], [2.8, 12.42, 19.61], [0.0, 14.09, 19.61], [2.8, 10.3, 20.73], [5.6, 8.64, 20.73], [4.2, 9.47, 21.28], [1.4, 9.47, 21.28], [2.8, 11.97, 21.33], [0.0, 14.54, 21.33], [2.8, 14.66, 22.04], [5.6, 11.85, 22.04], [5.6, 8.1, 24.0], [2.8, 10.83, 24.0], [5.59, 10.79, 24.68], [2.79, 8.15, 24.67], [4.19, 13.25, 24.68], [1.4, 13.25, 24.68], [5.59, 12.46, 25.27], [2.8, 14.05, 25.26], [5.59, 10.35, 26.42], [2.79, 8.58, 26.42], [1.39, 9.46, 26.81], [4.19, 9.47, 26.81], [-0.01, 12.02, 26.97], [2.79, 14.49, 26.97], [5.59, 14.78, 27.79], [2.79, 11.75, 27.75], [1.07, 1.14, 41.1], [0.1, 14.78, 38.89], [1.95, 14.78, 37.71], [1.0, 1.14, 36.4], [0.05, 14.78, 35.08], [1.9, 14.78, 33.74], [0.95, 1.15, 32.41], [5.59, 14.77, 31.32], [1.07, 4.17, 41.1], [0.1, 2.66, 38.89], [1.95, 2.66, 37.71], [1.0, 4.17, 36.4], [0.05, 2.66, 35.08], [1.9, 2.66, 33.74], [0.94, 4.17, 32.42], [5.6, 2.66, 31.27], [3.87, 2.66, 41.1], [2.9, 1.14, 38.89], [4.75, 1.14, 37.71], [3.8, 2.66, 36.4], [2.85, 1.14, 35.08], [4.7, 1.15, 33.74], [3.75, 2.65, 32.41], [2.8, 1.14, 31.27], [1.07, 7.2, 41.1], [0.1, 5.69, 38.89], [1.95, 5.69, 37.71], [1.0, 7.2, 36.4], [0.05, 5.69, 35.08], [1.9, 5.69, 33.74], [0.95, 7.2, 32.41], [5.6, 5.68, 31.29], [3.87, 5.69, 41.1], [2.9, 4.17, 38.89], [4.75, 4.17, 37.71], [3.8, 5.69, 36.4], [2.85, 4.17, 35.08], [4.7, 4.17, 33.74], [3.75, 5.69, 32.42], [2.79, 4.18, 31.32], [1.07, 10.23, 41.1], [0.1, 8.72, 38.89], [1.95, 8.72, 37.71], [1.0, 10.23, 36.4], [0.05, 8.72, 35.08], [1.9, 8.72, 33.73], [0.95, 10.24, 32.4], [5.6, 8.72, 31.29], [3.87, 8.72, 41.1], [2.9, 7.2, 38.89], [4.75, 7.2, 37.71], [3.8, 8.72, 36.4], [2.85, 7.2, 35.08], [4.69, 7.21, 33.74], [3.75, 8.71, 32.4], [2.8, 7.19, 31.26], [1.07, 13.26, 41.1], [0.1, 11.75, 38.89], [1.95, 11.75, 37.71], [1.0, 13.26, 36.4], [0.05, 11.75, 35.08], [1.9, 11.74, 33.74], [0.95, 13.26, 32.42], [5.6, 11.76, 31.26], [3.87, 11.75, 41.1], [2.9, 10.23, 38.89], [4.75, 10.23, 37.71], [3.8, 11.75, 36.4], [2.85, 10.23, 35.08], [4.7, 10.23, 33.73], [3.75, 11.75, 32.41], [2.8, 10.23, 31.29], [3.87, 14.78, 41.1], [2.9, 13.26, 38.89], [4.75, 13.26, 37.71], [3.8, 14.78, 36.4], [2.85, 13.26, 35.08], [4.7, 13.26, 33.74], [3.74, 14.78, 32.42], [2.8, 13.27, 31.29]], "largest_force_eV_per_A": 0.057}, "notes_on_the_results": {"warnings": ["Alone, the slab of BaSiN₂ has states deep in its gap, as a face that isn't fully reconstructed does. Its bare levels, the dipole and the work may therefore be far from a real surface's, and so may the line-up where the crystals hardly bond.", "The Fermi level has reached r²SCAN's own valence band, whose carriers hold it back, so the barriers are less sure. The edges are read just behind the relaxed atoms."]}, "run_times": ["structure search with the learned potential PET-MAD and D3 (208 atoms): 592 s on 16 vCPUs (AMD EPYC).", "r²SCAN+rVV10 potentials and edges of a bulk crystal in our DFT code (16 atoms): 5 s on 16 vCPUs (AMD EPYC).", "HSE06 band edges of a bulk crystal in our DFT code (16 atoms): 11 s on 16 vCPUs (Intel Xeon).", "r²SCAN+rVV10 relaxation of a slab in our DFT code, 5 runs (80 to 208 atoms): 126 to 2,294 s each on 16 vCPUs (AMD EPYC).", "r²SCAN+rVV10 single point of a slab in our DFT code, 5 runs (80 to 208 atoms): 49 to 692 s each on 16 vCPUs (AMD EPYC, Intel Xeon)."]}